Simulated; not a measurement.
{"formula": "Ti7Bi4", "space_group": "C2/m", "property": "orbital make-up of the electronic states", "method": {"name": "r²SCAN, with Löwdin's projections of the states", "program": "our DFT code", "known_error": "In our tests on 61 crystals, our DFT code and VASP agreed within 0.05 eV on a centre and 1 point on a share nine times in ten, but another choice of orbitals often changes a share by 10 to 60% of itself, and typically moves a centre by 0.1 eV, or by 0.3 for an early metal's d and 0.7 for a metal's p."}, "notes": ["Our DFT code projects the states on free atoms' orbitals, made orthogonal by Löwdin's method, and our own script averages over energy, so counts and shares are approximate.", "A shell's centre is the mean energy of the middle 80% of its filled states, over all its element's atoms, and its marks are the means around their 10% and 90% points. Its count includes its share of the bonds, so a formally empty shell has one too.", "Energies are from the Fermi level, and states are counted down to −17 eV. A shell may have gaps between its marks, so its centre is a mean and needn't be a level. Weight in a distant band can pull a mark far out, and the centre too.", "Densities of states are of both spins, and are converged to about 5%, except beside narrow peaks and in dips. Those at the Fermi level are averaged over about 0.1 eV, so beside a steep edge they take in its tail.", "The rest of the states lies in shells that aren't named, such as most elements' outer s, or in no orbital, as between the atoms. Most metals' empty p shells aren't projected on, so their neighbours' counts and shares take in part of that weight.", "These states are calculated without spin–orbit coupling, which would split Bi 6p.", "The remaining notes are on the crystal's structure and ground state.", "r²SCAN can give a metal moments that are too large, or that the real one lacks, and can choose the wrong order."], "caution": "The crystal's structure or ground state is in some doubt; see the notes after the results.", "structure": {"cell": {"a": 14.872, "b": 4.264, "c": 15.343, "beta": 104.65}, "sites": [["Ti", "2a", 0, 0, 0], ["Ti", "2d", 0, 0.5, 0.5], ["Ti", "4i", 0.0065, 0, 0.6185], ["Ti", "4i", 0.1674, 0, 0.5219], ["Ti", "4i", 0.1549, 0, 0.2668], ["Ti", "4i", 0.2286, 0, 0.7761], ["Ti", "4i", 0.3796, 0, 0.043], ["Ti", "4i", 0.4276, 0, 0.8735], ["Bi", "4i", 0.0444, 0, 0.8215], ["Bi", "4i", 0.1985, 0, 0.0898], ["Bi", "4i", 0.3512, 0, 0.3471], ["Bi", "4i", 0.3648, 0, 0.6123]], "relaxed_in": "r²SCAN", "starting_structure": "a guess, made by putting other elements into another crystal's structure, and relaxing or resizing it with learned potentials"}, "values": {"filled_shells": {"Ti 3d": {"electrons_per_atom": 3.0, "centre_eV": -1.36, "lower_mark_eV": -3.7, "upper_mark_eV": -0.3}, "Bi 6s": {"electrons_per_atom": 1.7, "centre_eV": -11.6, "lower_mark_eV": -12.3, "upper_mark_eV": -9.6}, "Bi 6p": {"electrons_per_atom": 3.8, "centre_eV": -3.31, "lower_mark_eV": -5.0, "upper_mark_eV": -1.6}}, "states_at_the_fermi_level_per_eV_per_atom": 0.61, "mean_states_per_eV_per_atom_in_ranges_from_the_fermi_level": {"−1.5 to 0 eV": 0.9, "−0.3 to 0 eV": 0.81, "0 to 0.3 eV": 0.61, "0 to 1.5 eV": 1.03}, "shares_at_the_fermi_level_percent": {"Ti 3d": 86, "Bi 6p": 8, "Bi 6s": 1, "the rest": 6}, "states_at_the_fermi_level_per_eV_per_atom_of_its_element": {"Ti 3d": 0.83, "Bi 6s": 0.008, "Bi 6p": 0.13}}, "ground_state": {"method": "r²SCAN", "program": "our DFT code", "energy_above_hull_meV_per_atom": 54, "magnetic_order": "antiferromagnetic"}, "notes_on_the_results": {"notes": ["Within 1.5 eV of the Fermi level the density of states, per eV and atom and averaged over about 0.1 eV, is highest (1.71) at the upper end of that range. Within 1.5 eV of the Fermi level it is lowest (0.41) at −1.30 eV.", "The remaining notes are on the crystal's structure and ground state.", "The crystal's relaxation moved far from the starting structure.", "In its magnetic order, a distortion shifts atoms by up to 0.04 Å, which is averaged out in the structure that is given."]}, "run_times": {"this_property": ["Our DFT code, r²SCAN single point with density of states (44 atoms, 75 k-points, 360-point k-mesh for the density of states, spin-polarised): 53 min on 16 vCPUs (Intel Xeon)."]}}